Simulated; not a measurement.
{"subject": "Segregation of C to the Σ5 (210)[001] symmetric tilt boundary of Mo (bcc)", "series": ["Guests at the Σ5 (210)[001] symmetric tilt boundary of Mo (bcc), in which the guest changes", "C at the grain boundaries of Mo (bcc), in which the boundary changes", "C at the Σ5 (210)[001] symmetric tilt boundary of bcc metals, in which the host changes"], "method": "Plane-wave PAW r²SCAN, at a cutoff of 450 eV, with no spin–orbit coupling, zero-point energy or entropy. The periodic cell has 146 sites and one guest for every 0.89 nm² of the boundary, 7.0 Å from its images. Its size is fixed, and its second boundary, whose atoms are held, is 13.1 Å away. The learned potential PET-MAD proposed forms at the boundary from 236 starts. r²SCAN relaxed 18 of those forms, mostly the likeliest to be lowest. The perfect crystal, in a cell of 128 sites, was searched likewise. The starts had the guest both on sites and in holes, and an atom that it replaces goes to the perfect crystal. A guest beside a vacancy wasn't tried, and a large one may lie lower there. Relaxations ran to 0.015 eV/Å, looser than the program's default, on 4 k-points with a Gaussian smearing of 0.25 eV. Each energy is a single point on 24 k-points, at a smearing of 0.15 eV, with a search for lower electronic states, extrapolated to no smearing. In those the program solves a few k-points and interpolates to the rest, which isn't its default, and the search's trials take a coarser mesh. The other cells' meshes are about as dense. The other methods are such single points on r²SCAN's lowest structures, scaled to their own volume of Mo: PBEsol (390 eV, lengths × 0.9932) and RPBE (390 eV, lengths × 1.008). Neighbours are an element's atoms up to 1.25 times as far as its nearest. A segregation energy is a form's energy less that of the guest's lowest form in the perfect crystal, so a negative one means that the boundary binds it. Whether the guest would dissolve or precipitate isn't tested.", "known_errors": "In our tests on 14 cases in metals, twice the area moved the lowest segregation energy by 0.04 eV on average (6% of the mean size, and at most 0.20 eV), and the change in the work of separation by 0.05 eV on average (5% of the mean size, and at most 0.39 eV). Harder searches on other potentials found a form over 0.05 eV lower, in the bulk or at the boundary, in none of 40 random cases, and on the faces in 1 of 40.", "lab_check": "This sort missed its lab check, of segregation energies in metals. Differences between guests' enthalpies in one metal were off by 0.43 eV, or 139% of their measured size. The median of three of our higher-energy boundaries stood for a polycrystal. Ours is the lowest site's energy at 0 K, while a measurement is made hot, and averages over many sites.", "clean_boundary": {"method": "r²SCAN", "crystal": "bcc", "sigma": 5, "disorientation_deg": 36.87, "energy_J_m2": 2.16, "excess_volume_A": 0.24, "work_of_separation_J_m2": 4.6, "roomiest_hole_radius_A": 2.07, "roomiest_hole_radius_in_the_bulk_A": 1.76, "repeat_in_coincidence_cells": 4, "found_by": "A search of 8,089 trials on interatomic potentials, ranked by the learned PET-MAD, varied the grains' slide, the boundary's number of atoms and its repeat, at the crystal's composition. r²SCAN relaxed the lowest candidates, and this is the lowest of those that ended soundly, or the simplest that ties with it. Another form lies within 3% of its energy."}, "in_the_perfect_crystal": [{"form": "interstitial", "r²SCAN": {"nearest_site_of_the_clean_cell_A": 1.58, "guest_to_neighbours_A": {"Mo": [1.94, 1.94, 2.18, 2.18, 2.18, 2.18]}, "guest_Voronoi_volume_A3": 9.2, "largest_move_of_the_host_A": 0.37, "guest_Bader_charge_e": -1.55}}, {"form": "in place of Mo", "r²SCAN": {"site_without_the_guest": {"neighbours": "14 Mo at a mean 2.91 Å", "Voronoi_volume_A3": 15.6}, "guest_off_that_site_A": 1.31, "guest_to_neighbours_A": {"Mo": [2.12, 2.12, 2.12, 2.12, 2.12]}, "guest_Voronoi_volume_A3": 13.0, "largest_move_of_the_host_A": 0.28, "guest_Bader_charge_e": -1.35, "above_the_lowest_eV": 1.39}}], "at_the_boundary": [{"form": "interstitial, 1.1 Å from the plane", "such_places_per_nm2": 2.25, "r²SCAN": {"nearest_site_of_the_clean_cell_A": 1.92, "guest_to_neighbours_A": {"Mo": [2.21, 2.22, 2.22, 2.22, 2.22, 2.28, 2.29, 2.57]}, "guest_Voronoi_volume_A3": 9.8, "largest_move_of_the_host_A": 0.31, "guest_Bader_charge_e": -1.53, "segregation_energy_eV": -2.31}}, {"form": "interstitial, 1.1 Å from the plane", "such_places_per_nm2": 2.25, "r²SCAN": {"nearest_site_of_the_clean_cell_A": 1.72, "guest_to_neighbours_A": {"Mo": [2.21, 2.22, 2.22, 2.22, 2.22, 2.29, 2.29, 2.57]}, "guest_Voronoi_volume_A3": 9.8, "largest_move_of_the_host_A": 0.62, "guest_Bader_charge_e": -1.53, "segregation_energy_eV": -2.29}}, {"form": "interstitial, 1.1 Å from the plane", "such_places_per_nm2": 2.25, "r²SCAN": {"nearest_site_of_the_clean_cell_A": 1.26, "guest_to_neighbours_A": {"Mo": [2.21, 2.22, 2.22, 2.22, 2.22, 2.28, 2.29, 2.57]}, "guest_Voronoi_volume_A3": 9.8, "largest_move_of_the_host_A": 1.36, "guest_Bader_charge_e": -1.53, "segregation_energy_eV": -2.27}}, {"form": "interstitial, 1.1 Å from the plane", "such_places_per_nm2": 2.25, "r²SCAN": {"nearest_site_of_the_clean_cell_A": 1.44, "guest_to_neighbours_A": {"Mo": [2.21, 2.22, 2.22, 2.22, 2.23, 2.28, 2.29, 2.57]}, "guest_Voronoi_volume_A3": 9.8, "largest_move_of_the_host_A": 0.98, "guest_Bader_charge_e": -1.53, "segregation_energy_eV": -2.27}}, {"form": "interstitial, 0.6 Å from the plane", "such_places_per_nm2": 2.25, "r²SCAN": {"nearest_site_of_the_clean_cell_A": 1.95, "guest_to_neighbours_A": {"Mo": [2.1, 2.1, 2.11, 2.11, 2.12, 2.21]}, "guest_Voronoi_volume_A3": 9.9, "largest_move_of_the_host_A": 0.23, "guest_Bader_charge_e": -1.56, "segregation_energy_eV": -2.23}}, {"form": "interstitial, 0.6 Å from the plane", "such_places_per_nm2": 2.25, "r²SCAN": {"nearest_site_of_the_clean_cell_A": 1.76, "guest_to_neighbours_A": {"Mo": [2.1, 2.1, 2.11, 2.11, 2.12, 2.21]}, "guest_Voronoi_volume_A3": 9.9, "largest_move_of_the_host_A": 0.58, "guest_Bader_charge_e": -1.56, "segregation_energy_eV": -2.2}}, {"form": "interstitial, 0.6 Å from the plane", "such_places_per_nm2": 2.25, "r²SCAN": {"nearest_site_of_the_clean_cell_A": 1.76, "guest_to_neighbours_A": {"Mo": [2.1, 2.1, 2.11, 2.11, 2.12, 2.21]}, "guest_Voronoi_volume_A3": 9.9, "largest_move_of_the_host_A": 0.88, "guest_Bader_charge_e": -1.56, "segregation_energy_eV": -2.17}}, {"form": "interstitial, 0.5 Å from the plane", "such_places_per_nm2": 2.25, "r²SCAN": {"nearest_site_of_the_clean_cell_A": 1.7, "guest_to_neighbours_A": {"Mo": [2.05, 2.06, 2.16, 2.18, 2.19, 2.26]}, "guest_Voronoi_volume_A3": 10.2, "largest_move_of_the_host_A": 0.43, "guest_Bader_charge_e": -1.53, "segregation_energy_eV": -2.02}}, {"form": "off its site, 1.0 Å from the plane, with one Mo site left empty 3.5 Å away", "such_places_per_nm2": 2.25, "r²SCAN": {"site_without_the_guest": {"neighbours": "9 Mo at a mean 2.73 Å", "Voronoi_volume_A3": 15.8}, "guest_off_that_site_A": 3.5, "guest_to_neighbours_A": {"Mo": [2.23, 2.23, 2.24, 2.24, 2.28, 2.29, 2.34, 2.39]}, "guest_Voronoi_volume_A3": 9.9, "largest_move_of_the_host_A": 0.94, "guest_Bader_charge_e": -1.51, "segregation_energy_eV": -1.94}}, {"form": "interstitial, 2.8 Å from the plane", "such_places_per_nm2": 2.25, "r²SCAN": {"nearest_site_of_the_clean_cell_A": 1.51, "guest_to_neighbours_A": {"Mo": [2.0, 2.04, 2.16, 2.16, 2.19, 2.2]}, "guest_Voronoi_volume_A3": 9.6, "largest_move_of_the_host_A": 0.5, "guest_Bader_charge_e": -1.56, "segregation_energy_eV": -1.79}}, {"form": "interstitial, 2.8 Å from the plane", "such_places_per_nm2": 2.25, "r²SCAN": {"nearest_site_of_the_clean_cell_A": 1.5, "guest_to_neighbours_A": {"Mo": [2.0, 2.04, 2.16, 2.16, 2.19, 2.2]}, "guest_Voronoi_volume_A3": 9.6, "largest_move_of_the_host_A": 0.56, "guest_Bader_charge_e": -1.56, "segregation_energy_eV": -1.77}}, {"form": "interstitial, 2.8 Å from the plane", "such_places_per_nm2": 2.25, "r²SCAN": {"nearest_site_of_the_clean_cell_A": 1.48, "guest_to_neighbours_A": {"Mo": [2.0, 2.04, 2.15, 2.16, 2.18, 2.2]}, "guest_Voronoi_volume_A3": 9.6, "largest_move_of_the_host_A": 0.86, "guest_Bader_charge_e": -1.56, "segregation_energy_eV": -1.75}}, {"form": "interstitial, 2.8 Å from the plane", "such_places_per_nm2": 2.25, "r²SCAN": {"nearest_site_of_the_clean_cell_A": 1.47, "guest_to_neighbours_A": {"Mo": [2.0, 2.04, 2.15, 2.15, 2.19, 2.19]}, "guest_Voronoi_volume_A3": 9.6, "largest_move_of_the_host_A": 1.24, "guest_Bader_charge_e": -1.56, "segregation_energy_eV": -1.75}}, {"form": "interstitial, 2.2 Å from the plane", "such_places_per_nm2": 2.25, "r²SCAN": {"nearest_site_of_the_clean_cell_A": 1.55, "guest_to_neighbours_A": {"Mo": [1.99, 2.06, 2.15, 2.15, 2.16, 2.17]}, "guest_Voronoi_volume_A3": 9.6, "largest_move_of_the_host_A": 0.47, "guest_Bader_charge_e": -1.54, "segregation_energy_eV": -1.68}}, {"form": "interstitial, 2.2 Å from the plane", "such_places_per_nm2": 2.25, "r²SCAN": {"nearest_site_of_the_clean_cell_A": 1.51, "guest_to_neighbours_A": {"Mo": [1.99, 2.06, 2.15, 2.16, 2.16, 2.16]}, "guest_Voronoi_volume_A3": 9.6, "largest_move_of_the_host_A": 0.6, "guest_Bader_charge_e": -1.54, "segregation_energy_eV": -1.65}}, {"form": "interstitial, on the plane", "such_places_per_nm2": 2.25, "r²SCAN": {"nearest_site_of_the_clean_cell_A": 1.66, "guest_to_neighbours_A": {"Mo": [2.04, 2.04, 2.14, 2.14, 2.23, 2.24]}, "guest_Voronoi_volume_A3": 10.1, "largest_move_of_the_host_A": 0.39, "guest_Bader_charge_e": -1.53, "segregation_energy_eV": -1.63}}, {"form": "interstitial, 2.2 Å from the plane", "such_places_per_nm2": 2.25, "r²SCAN": {"nearest_site_of_the_clean_cell_A": 1.47, "guest_to_neighbours_A": {"Mo": [1.99, 2.06, 2.15, 2.15, 2.17, 2.17]}, "guest_Voronoi_volume_A3": 9.6, "largest_move_of_the_host_A": 0.84, "guest_Bader_charge_e": -1.54, "segregation_energy_eV": -1.62}}, {"form": "interstitial, on the plane", "such_places_per_nm2": 2.25, "r²SCAN": {"nearest_site_of_the_clean_cell_A": 1.64, "guest_to_neighbours_A": {"Mo": [2.04, 2.04, 2.14, 2.14, 2.24, 2.24]}, "guest_Voronoi_volume_A3": 10.1, "largest_move_of_the_host_A": 0.49, "guest_Bader_charge_e": -1.53, "segregation_energy_eV": -1.6}}], "lowest_form": {"segregation_energy_eV": {"r²SCAN": -2.31, "PBEsol": -2.34, "RPBE": -2.1}, "agreement": "The methods agree on the sign. In r²SCAN, PBEsol and RPBE the boundary binds the guest. They span 0.24 eV, or 10% of the largest."}, "cohesion": {"method": "The cell is parted at the weakest cut that was found for the clean boundary (others may be as weak) by 13 Å of vacuum, with a dipole correction, and relaxed. The change in the work of separation is the guest's energy on the faces less that in its lowest form at the boundary (Rice and Wang's measure), so a positive one strengthens it and a negative one embrittles it. This is ideal brittle parting, with no plasticity, and it matters only as far as the guest gathers there. r²SCAN relaxed 9 of the potential's forms on the faces.", "lab_check": "This sort passed its lab check, of the sign of a guest's effect on cohesion in metals. Most of those measurements are loose, and the size of the change is unchecked.", "with_the_guest_in_its_lowest_form_on_or_just_under_either_face": {"form": "added, in the outermost plane of a face", "r²SCAN": {"guest_to_neighbours_A": {"Mo": [2.15, 2.15, 2.17, 2.18, 2.22]}, "largest_move_of_the_host_A": 0.32, "guest_Bader_charge_e": -1.39, "change_in_work_function_eV": 0.09, "segregation_energy_eV": -2.52}, "change_in_work_of_separation_eV_per_guest": {"r²SCAN": -0.2, "PBEsol": -0.07, "RPBE": -0.18}, "at_this_coverage": {"r²SCAN": {"J_m2": -0.04, "percent_of_the_clean_work": -0.8}}, "agreement": "The methods agree on the sign. In r²SCAN, PBEsol and RPBE it lowers the work of separation of the boundary. They span 0.13 eV, or 65% of the largest."}, "with_the_guest_left_where_that_cut_finds_it": {"form": "added, 0.8 Å beneath the outermost plane of a face, though open to the vacuum", "r²SCAN": {"guest_to_neighbours_A": {"Mo": [2.11, 2.17, 2.18, 2.19, 2.2]}, "largest_move_of_the_host_A": 0.29, "guest_Bader_charge_e": -1.39, "change_in_work_function_eV": 0.08, "segregation_energy_eV": -2.21}, "change_in_work_of_separation_eV_per_guest": {"r²SCAN": 0.1, "PBEsol": 0.19, "RPBE": 0.1}, "at_this_coverage": {"r²SCAN": {"J_m2": 0.02, "percent_of_the_clean_work": 0.4}}, "agreement": "The methods agree on the sign. In r²SCAN, PBEsol and RPBE it raises the work of this parting, which isn't the easiest. They span 0.09 eV, or 47% of the largest."}}, "structure": {"about": "The lowest form at the boundary, relaxed in r²SCAN, in Å, from the guest outwards. The boundary is normal to z.", "cell": [[12.603, 0.0, 0.0], [0.0, 7.045, 0.0], [0.0, 0.0, 26.192]], "atoms": "C 0.00 0.00 0.00; Mo -0.01 -0.93 2.00; Mo -1.34 1.02 -1.44; Mo -1.60 -1.54 -0.09; Mo 1.60 -1.53 -0.09; Mo 1.34 1.03 -1.44; Mo 1.54 1.21 1.19; Mo -1.54 1.20 1.19; Mo 0.01 -1.41 -2.15; Mo 0.00 3.31 0.22; Mo 3.16 -0.87 1.95; Mo -0.01 1.96 3.28; Mo -3.17 -0.87 1.95; Mo 0.01 1.40 -3.64; Mo -3.12 -1.42 -2.15; Mo 3.13 -1.41 -2.15; Mo -3.81 1.04 -1.11; Mo 3.81 1.05 -1.11; Mo 1.57 -3.03 2.56; Mo -1.59 -3.04 2.56; Mo 1.58 -0.17 4.02; Mo -1.59 -0.17 4.03; Mo 3.10 3.30 0.31; Mo -3.10 3.30 0.32; Mo -1.55 -0.77 -4.21; Mo 1.57 -0.77 -4.21; Mo -1.59 3.48 -2.63; Mo 1.62 3.48 -2.63; Mo -3.12 1.36 -3.58; Mo 3.14 1.36 -3.59; Mo 3.14 1.97 3.31; Mo 4.73 -1.51 -0.08; Mo -4.73 -1.52 -0.08; Mo -3.15 1.97 3.32; Mo 4.72 1.27 1.34; Mo -4.72 1.27 1.34; Mo -0.01 -2.29 4.72; Mo 0.01 -2.88 -4.86; Mo 3.14 -2.27 4.71; Mo -3.16 -2.28 4.72; Mo -0.01 0.57 6.11; Mo 4.72 -2.99 2.60; Mo -1.57 2.06 -5.60; Mo -4.73 -3.00 2.61; Mo 1.59 2.06 -5.61; Mo 1.57 2.67 5.40; Mo 4.72 -0.17 4.05; Mo -4.73 -0.17 4.06; Mo -1.59 2.66 5.41; Mo 0.02 -0.08 -6.33; Mo -4.71 -0.78 -4.16; Mo 4.72 -0.78 -4.17; Mo -4.76 3.37 -2.56; Mo 4.77 3.37 -2.56; Mo -6.30 0.91 -0.82; Mo -3.14 -2.90 -4.84; Mo 3.17 -2.90 -4.85; Mo 6.30 -0.86 1.96; Mo -6.30 -1.42 -2.13; Mo 3.15 0.57 6.14; Mo -3.16 0.56 6.15; Mo -3.13 -0.09 -6.29; Mo 3.16 -0.09 -6.30; Mo 1.56 -1.54 6.79; Mo -1.59 -1.54 6.81; Mo 6.30 3.39 0.37; Mo -6.29 1.32 -3.40; Mo 6.30 1.97 3.33; Mo -1.56 -2.20 -6.98; Mo 1.59 -2.19 -6.99; Mo -4.72 2.05 -5.55; Mo 4.75 2.05 -5.56; Mo 4.72 2.67 5.44; Mo -4.73 2.67 5.46; Mo 0.02 2.74 -7.72; Mo 6.30 -2.27 4.74; Mo -0.01 3.37 7.51; Mo -6.29 -2.92 -4.79; Mo 4.72 -1.54 6.84; Mo -4.74 -1.54 6.86; Mo 1.57 1.29 8.23; Mo -1.59 1.29 8.25; Mo -1.56 0.63 -8.41; Mo 1.59 0.63 -8.42; Mo -4.71 -2.19 -6.95; Mo 4.74 -2.19 -6.95; Mo -3.13 2.74 -7.68; Mo 3.17 2.74 -7.69; Mo 6.30 0.56 6.16; Mo 3.15 3.37 7.53; Mo -3.17 3.37 7.55; Mo -6.29 -0.09 -6.24; Mo 0.00 -0.83 8.88; Mo 0.02 -1.48 -9.12; Mo 3.12 -0.83 8.91; Mo -3.15 -0.84 8.93; Mo 4.72 1.30 8.27; Mo -4.71 0.63 -8.37; Mo -4.74 1.30 8.30; Mo 4.74 0.63 -8.38; Mo -3.13 -1.48 -9.06; Mo 3.17 -1.48 -9.08; Mo 1.56 -2.97 9.49; Mo -1.57 -2.96 9.52; Mo -6.29 2.74 -7.64; Mo 6.29 3.37 7.57; Mo -1.55 3.42 -9.80; Mo 1.59 3.42 -9.82; Mo 0.02 1.34 -10.57; Mo -0.03 2.00 10.46; Mo 6.28 -0.83 8.95; Mo 1.56 -0.12 10.92; Mo -1.55 -0.16 10.93; Mo -3.13 1.33 -10.50; Mo 3.17 1.34 -10.53; Mo 4.67 -2.95 9.60; Mo -6.29 -1.48 -9.03; Mo 3.17 2.03 10.49; Mo -4.73 -2.94 9.70; Mo -3.20 2.06 10.54; Mo -1.57 -0.80 -11.18; Mo 1.60 -0.80 -11.19; Mo -4.71 3.42 -9.76; Mo 4.74 3.42 -9.78; Mo 4.69 -0.16 10.94; Mo -4.72 -0.19 10.96; Mo 0.13 -2.58 11.68; Mo -4.72 -0.80 -11.13; Mo 4.77 -0.79 -11.15; Mo -6.28 1.33 -10.48; Mo 0.01 -2.91 -11.95; Mo 2.69 -2.58 11.84; Mo -6.29 2.09 10.56; Mo -2.36 -2.67 11.97; Mo -3.15 -2.94 -11.77; Mo 3.22 -2.92 -11.85; Mo 0.00 -0.19 12.98; Mo -1.52 2.06 -12.79; Mo 1.57 2.09 -12.82; Mo -3.17 -0.16 13.01; Mo 3.20 -0.16 13.00; Mo 5.19 -2.58 12.10; Mo -4.85 -2.58 12.26; Mo -6.28 -2.94 -11.74; Mo -4.69 2.00 -12.71; Mo 4.72 2.03 -12.75; Mo -6.28 -0.12 13.02"}, "run_times": ["relaxations with the learned potential PET-MAD, which propose the guest's sites, 3 runs (128 to 146 atoms): 76 to 689 s each on 16 vCPUs (AMD EPYC).", "r²SCAN relaxation, 37 runs (128 to 147 atoms): 161 to 1,865 s each on 8 vCPUs (AMD EPYC, Intel Xeon).", "r²SCAN single point, with a search for lower electronic states, in the DFT code, 7 runs (128 to 147 atoms): 340 to 1,247 s each on 16 vCPUs (AMD EPYC).", "r²SCAN single point, with a search for lower electronic states, in the DFT code, 16 runs (129 to 147 atoms): 35 to 91 s each on one H200.", "r²SCAN single point, with a search for lower electronic states, in the DFT code, 2 runs (128 to 146 atoms): 37 to 79 s each on one H100.", "PBEsol stresses of the perfect crystal, for its lattice, in the DFT code (1 atoms): 5 s on 16 vCPUs (AMD EPYC).", "PBEsol single point, with a search for lower electronic states, in the DFT code (129 atoms): 225 s on 16 vCPUs (AMD EPYC).", "PBEsol single point, with a search for lower electronic states, in the DFT code, 6 runs (128 to 147 atoms): 23 to 38 s each on one H200.", "RPBE stresses of the perfect crystal, for its lattice, in the DFT code (1 atoms): 4 s on 16 vCPUs (AMD EPYC).", "RPBE single point, with a search for lower electronic states, in the DFT code (129 atoms): 192 s on 16 vCPUs (AMD EPYC).", "RPBE single point, with a search for lower electronic states, in the DFT code, 5 runs (128 to 147 atoms): 22 to 36 s each on one H200.", "r²SCAN relaxation, 12 runs (146 to 147 atoms): 13 to 26 s each on one H200.", "RPBE single point, with a search for lower electronic states, in the DFT code (146 atoms): 35 s on one H100."]}